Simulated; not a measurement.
{"formula": "Ba7Sc(BO3)6", "space_group": "R-3", "property": "magnetic ground state among collinear orders", "method": {"name": "r²SCAN", "program": "dft", "known_error": "On oxides and halides that come out as metals without a U in our tests, it told rightly whether a magnet has a net moment or is an antiferromagnet in 25 of 44, and gave moments to 32 of 38 that have no magnetic order. Its competing phases and elements may have used one too. Put on one zero, their energies agreed within 0.13 meV per atom in nine of ten, but about one magnetic run in fifty ended in another state."}, "notes": ["The moments are spins alone, and a site's is that within a sphere whose radius is about 0.4 of its atom's shortest bond.", "A label such as O1 counts that element's sites, in the structure's order.", "Without a U, r²SCAN can turn an insulating oxide or halide with moments into a metal.", "r²SCAN can give a metal moments that are too large, or that the real one lacks, and can choose the wrong order."], "caution": "Some of these results are doubtful; see the notes after them.", "values": {"magnetic_order": "ferromagnetic", "kind_of_order_is_decided_in_this_method": false, "net_moment_μB_per_formula_unit": 1.0, "magnetisation_T": 0.024, "site_moments_μB": {"O1": 0.04, "O3": 0.05}, "spin_polarisation_at_fermi_level_percent": -99, "whole_band_gap_of_the_insulating_spin_eV": 5.05, "list_of_orders": [{"order": "parallel spins", "energy_meV_per_magnetic_atom": 0}, {"order": "no moments", "energy_meV_per_magnetic_atom": 2.0}]}, "structure": {"cell": {"a": 13.128, "c": 9.672}, "sites": [["Ba", "3a", 0, 0, 0], ["Ba", "18f", 0.0434, 0.4691, 0.3052], ["Sc", "3b", 0, 0, 0.5], ["B", "18f", 0.058, 0.1952, 0.2504], ["O", "18f", 0.0026, 0.2532, 0.2019], ["O", "18f", 0.0397, 0.153, 0.3857], ["O", "18f", 0.0452, 0.8661, 0.168]], "relaxed_in": "r²SCAN", "starting_structure": "a guess, made by putting other elements into another crystal's structure, and relaxing or resizing it with learned potentials"}, "ground_state": {"method": "r²SCAN", "program": "dft", "energy_above_hull_meV_per_atom": 9}, "notes_on_the_results": {"notes": ["By their coarse meshes of k-points, the list's energies can be several meV off.", "The polarisation is averaged over about 0.1 eV, and is negative since it favours the minority spin.", "The magnetic order is undecided, since no order with opposed spins was tried. The values are for parallel spins.", "This is the lowest state found from two collinear starts. The list's distances and energies, per O, are from rougher runs with fewer k-points, on the structure relaxed from parallel spins. With the full k-points, and relaxed only where that promised a gain, the best other state lies 2.3 meV per O higher.", "The ground state's Fermi level lies less than 0.1 eV below a gap of about 4.8 eV, with 1 hole between them for every 32 atoms. A functional without exact exchange, or a high symmetry, can spread out a carrier that the real crystal traps. It is a half-metal, with its gap in the majority spin."]}}